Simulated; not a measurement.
{"formula": "Zr3Mn2Al", "space_group": "P4/mmm", "property": "magnetic ordering temperature, exchange couplings and magnons", "method": {"name": "r²SCAN linear response, with a classical Monte Carlo", "program": "The DFT code and UppASD 6.0.2"}, "notes": ["These values belong to the calculated collinear order, which may well not be the real one, and another order would have others.", "The spins are turned slightly, with all the electrons free to relax, and the energy is mapped on E = −Σ J e·e over pairs of unit vectors, so a positive J favours parallel spins.", "The Curie–Weiss temperature is much rougher than an ordering temperature, and can have the wrong sign where couplings compete.", "A coupling's neighbours are the number of such pairs that an atom of its first site has, on average.", "An element's sites are numbered as they come in the structure.", "The remaining notes are on the crystal's structure and ground state.", "r²SCAN can give a metal moments that are too large, or that the real one lacks, and can choose the wrong order.", "r²SCAN's large moments on Mn made several metals' volumes over 5% too large in our tests."], "caution": "Some of these results are doubtful; see the notes after them.", "values": {"neel_temperature_K": 778, "mean_field_temperature_K": 962, "curie_weiss_temperature_K": 621, "model_keeps_the_order": true, "magnon_bandwidth_meV": 221, "fastest_magnon_speed_km_per_s": 33, "slowest_magnon_speed_km_per_s": 25, "mean_spins_with_what_they_induce_μB": {"Mn": 2.74}, "chief_couplings": [{"pair": "Mn–Mn", "distance_Å": 3.07, "neighbours": 4, "spins": "parallel", "J_meV": 26.5}, {"pair": "Mn–Mn", "distance_Å": 4.01, "neighbours": 1, "spins": "opposed", "J_meV": 17.4}, {"pair": "Mn–Mn", "distance_Å": 4.34, "neighbours": 4, "spins": "parallel", "J_meV": 8.9}, {"pair": "Mn–Mn", "distance_Å": 5.05, "neighbours": 4, "spins": "opposed", "J_meV": -7.9}, {"pair": "Mn–Mn", "distance_Å": 5.91, "neighbours": 4, "spins": "opposed", "J_meV": -5.1}, {"pair": "Mn–Mn", "distance_Å": 6.14, "neighbours": 4, "spins": "parallel", "J_meV": 10.0}, {"pair": "Mn–Mn", "distance_Å": 8.11, "neighbours": 1, "spins": "opposed", "J_meV": -10.1}, {"pair": "Mn–Mn", "distance_Å": 8.68, "neighbours": 4, "spins": "opposed", "J_meV": -3.3}, {"pair": "Mn–Mn", "distance_Å": 8.68, "neighbours": 4, "spins": "parallel", "J_meV": 2.1}]}, "structure": {"cell": {"a": 3.068, "c": 12.122}, "sites": [["Zr", "1a", 0, 0, 0], ["Zr", "2g", 0, 0, 0.3314], ["Mn", "2h", 0.5, 0.5, 0.1654], ["Al", "1d", 0.5, 0.5, 0.5]], "relaxed_in": "r²SCAN", "starting_structure": "a guess, made by putting other elements into a known structure and scaling its cell"}, "ground_state": {"method": "r²SCAN", "program": "dft", "energy_above_hull_meV_per_atom": 112, "magnetic_order": "antiferromagnetic"}, "notes_on_the_results": {"notes": ["In this calculation it is a metal. The moment on Zr2 (0.39 μB) counts as induced, and not as a spin. Induced moments are by Hirshfeld's partitioning.", "All of one atom's couplings add up to: Mn +249 meV. In such a sum each counts as positive where it favours this order. The model fades them out between 12 and 24 Å, and each sum is of the faded ones, though the chief couplings are given whole. In the model, parallel spins lie 44 meV per spin above this order, with the structure held.", "In the model this order is stable against every small turn, so no spiral, canting or other order lies lower.", "The magnons are from linear spin-wave theory without anisotropy. The higher magnons would be broadened by the electrons' spin flips.", "The response is on a k-mesh of 784 points, with a smearing of 0.1 eV.", "A metal's distant couplings converge slowly. In our test on 142 metals of up to 16 atoms, by the force theorem, a k-mesh 1.5 times as fine, with the couplings faded out by 36 Å, changed the mean-field temperature by a median 1%. It changed those stiffnesses and magnon speeds that we would give as values by a median 3%, and one in ten by over 14%, and it reversed the order's stability against small turns in 9 of the metals.", "The remaining notes are on the crystal's structure and ground state.", "The crystal's relaxation moved far from the starting structure."]}, "run_times": {"this_property": ["r²SCAN single point (6 atoms, 144 k-points, spin-polarised, light settings): 8 s on 4 vCPUs (AMD EPYC).", "r²SCAN single point with exchange couplings (6 atoms, 784 k-points, spin-polarised): 7.5 min on 8 vCPUs (Intel Xeon).", "UppASD, classical Heisenberg Monte Carlo temperature scan with the model's ground state and spin waves (2 spins and 1,002 couplings per cell, supercells of some thousands of spins): 8.7 min on 2 vCPUs (AMD EPYC).", "Together these used 78 vCPU-minutes."]}}